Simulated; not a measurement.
{"material": "Pm-3m TaIr₃(110) on F-43m BAs(110)", "family": "metals on semiconductors and insulators", "design": {"substrate": "BAs", "film": "TaIr3", "fit": 1}, "method": "One abrupt interface between two stoichiometric slabs in vacuum, at 0 K, with the film strained to the substrate. Indices are on the axes of each space group's standard setting. Each crystal was relaxed beforehand in r²SCAN+rVV10 in VASP. The learned potential PET-MAD ranked its faces and endings, and with D3 chose the arrangement, and but for magnetic metals and some other magnets set the film's thinning and inner displacements and each slab's far face, which DFT holds as they are. r²SCAN+rVV10 in our DFT code (PAW, 480 eV, dipole correction) relaxed up to 6 Å on each side of the interface, and the same atoms of each slab alone, for up to three pairs of endings. The values are those of the pair with the highest work of separation less the cost of its two cuts, which is the potential's less what the bare slabs gain in DFT. Band edges are those of the unstrained bulk crystals in HSE06, plus any spin–orbit shift from r²SCAN in VASP, lined up by the atoms' potentials in each slab's middle, and followed to the interface along any field there.", "check_against_measurements": {"summary": "The barriers were compared with published measurements on 249 pairs, whatever face was measured and with a pair's two barriers related by its measured gap, and were 0.45 eV off for electrons and 0.53 for holes (root mean square), with the largest misses on wide gaps. Their differences between two substrates under one metal beat predicting none, though for electrons only narrowly without the gaps of over 5 eV, but those between two metals on one substrate didn't: they were 0.44 eV off against 0.38, though 70% of those measured at 0.2 eV or more had the right sign. The works were compared with those of 62 pairs, mostly from liquid drops on ceramics or glass and then raised by 28% (the median by which the solid metals' calculated surface energies exceed their liquids' measured surface tensions), and were 0.76 J/m² too high on average, most of all on nitrides, SiC and diamond, and their differences were worse than predicting none (1.04 against 0.54 J/m²). The dipole is unchecked. Where two metals' barriers were calculated to differ by 0.65 eV or more, the measured difference was typically a third of that, so a ranking of metals is the calculation's, and may not hold in real contacts. The 25 electron barriers that were calculated at 0.6 eV or less, with 1.5 eV or more for holes, were 0.5 eV too low on average. About a fifth of the library was added after this comparison: most of its magnets, ordered alloys and semimetals, every crystal of over 24 atoms, and those with Pr, Nd or a noble gas. Eleven electron barriers with those metals, seven of them Cr's, were then 0.77 eV off, or 0.43 without Cr on BN, which was 2.2 eV too low. Three more were stopped unfinished.", "properties": {"electron barrier": {"bar": "missed, with an error in a change of substrate of 0.63 eV, against a bar of 0.40 and 1.31 for predicting no change", "least_change_taken_as_resolved": "0.65 eV"}, "hole barrier": {"bar": "missed, with an error in a change of substrate of 0.80 eV, against a bar of 0.40 and 1.71 for predicting no change", "least_change_taken_as_resolved": "0.8 eV"}}, "failed": {"a barrier's change between two metals on one substrate": "an error of 0.44 eV, against a bar of 0.40 and 0.38 for predicting no change", "work of separation": "an error in a change of 1.04 J/m², against a bar of 0.45 and 0.54 for predicting no change"}}, "known_limit": "Against measurements of liquid metals on crystals with a gap, this method's works of separation did worse than predicting no change. They are those of ideal, clean faces, and can be many times the measured ones, above all on diamond, SiC and nitrides. Our DFT code often warns that a k-mesh, which is shifted off Γ, lacks the crystal's symmetry. For 107 bulk crystals with that warning, the HSE06 gaps were within 0.1 eV of VASP's. Its effect on the slabs is untested.", "warnings": ["Nothing tests how far the two crystals would react in time, or whether this interface could be grown. Other faces, endings or oxygen contents can give very different values."], "caution": "Some of these results are doubtful; see the notes after them.", "substrate": {"formula": "BAs", "space_group": "F-43m", "lattice_lengths_A": [4.78, 4.78, 4.78], "face": "(110)", "cells_in_the_ending": 1, "outer_planes_before_relaxing": "BAs, BAs at 1.7 Å", "on_the_relaxed_bare_face": "each element's outermost atom lies at a depth of 0.0 Å for As and 0.5 Å for B", "hse06_gap_eV": 1.75, "r2scan_rvv10_gap_without_spin_orbit_coupling_eV": 1.34, "spin_orbit_coupling_included": true, "bare_ionisation_energy_eV": 5.45, "bare_electron_affinity_eV": 3.69}, "film": {"formula": "TaIr3", "space_group": "Pm-3m", "lattice_lengths_A": [3.886, 3.886, 3.886], "face": "(110)", "cells_in_the_ending": 1, "outer_planes_before_relaxing": "Ir₂, TaIr at 1.4 Å, Ir₂ at 2.7 Å", "on_the_relaxed_bare_face": "each element's outermost atom lies at a depth of 0.0 Å for Ir and 1.2 Å for Ta", "note": "The lattice lengths are the unstrained crystal's, and the bare levels the strained film's.", "bare_work_function_eV": 4.57}, "fit": "3 cells of TaIr₃(110) on 4 of BAs(110), with [1-11] along [1-10], in 64.6 Å² and 172 atoms; the film is strained by +0.4% and +0.4% in the plane and +0.0% along its normal", "values": {"electron_barrier_eV": 1.25, "hole_barrier_eV": 0.5, "work_of_separation_J_per_m2": 3.93, "shortest_distance_across_A": 2.04, "interface_dipole_eV": -0.38}, "standard_errors": {}, "definitions": {"electron_barrier_eV": "The substrate's conduction edge less the Fermi level.", "hole_barrier_eV": "The Fermi level less the substrate's valence edge.", "work_of_separation_J_per_m2": "The energy to part the interface into two relaxed slabs, with the film still strained.", "shortest_distance_across_A": "The shortest distance between an atom of the substrate and one of the film.", "interface_dipole_eV": "How far joining raises the film's levels against the substrate's, from where a common vacuum level puts them."}, "search": ["the learned potential PET-MAD, with D3's dispersion, relaxed 32 placings of 2 pairs of endings, and has a work of separation of 3.84 J/m² for this one", "BAs ends, before relaxing and in one cell of its face, in BAs, BAs at 1.7 Å", "TaIr₃ ends, before relaxing and in one cell of its face, in Ir₂, TaIr at 1.4 Å, Ir₂ at 2.7 Å"], "other_endings": ["in the same DFT with TaIr₃ ending in TaIr, Ir₂ at 1.4 Å, TaIr at 2.7 Å, which ranks 1.32 J/m² behind: electron barrier 1.39 eV, hole barrier 0.36 eV, dipole −1.03 eV and work of separation 2.59 J/m², with a bare work function of 4.06 eV for TaIr₃ and Ir–B nearest across (its joined cell's furthest atom, of As, moved 0.61 Å; less sure, for states deep in a bare slab's gap)"], "bonding": "shortest distance across 2.04 Å (Ir–B, the film's atom first); contacts within 1.17 times their covalent radii and 0.7 Å of both atoms' shortest: Ir–B 12.4 per nm² at 2.04–2.17 Å, Ir–As 18.6 per nm² at 2.37–2.71 Å, Ta–As 1.5 per nm² at 2.70 Å, Ta–B 1.5 per nm² at 2.77 Å", "structure": {"cell_A": [[6.761, 0.0, 0.0], [0.0, 9.561, 0.0], [0.0, 0.0, 50.4]], "symbols": "B As B As B As B As B As B As B As B As B As B As B As B As B As B As B As B As B As B As B As B As B As B As B As B As B As B As B As B As B As B As B As B As B As B As B As B As B As B As B As B As B As B As B As B As B As B As B As B As B As B As B As B As B As B As B As B As Ta Ir Ir Ir Ta Ir Ir Ir Ta Ir Ir Ir Ta Ir Ir Ir Ta Ir Ir Ir Ta Ir Ir Ir Ta Ir Ir Ir Ta Ir Ir Ir Ta Ir Ir Ir Ta Ir Ir Ir Ta Ir Ir Ir Ta Ir Ir Ir Ta Ir Ir Ir Ta Ir Ir Ir Ta Ir Ir Ir", "substrate_atoms": 112, "positions_from_the_learned_potential_A": [[1.69, 2.12, 7.78], [6.76, 1.12, 7.25], [6.76, 4.78, 9.08], [1.69, 3.61, 9.09], [1.69, 2.38, 10.8], [0.0, 1.19, 10.78], [0.0, 0.0, 12.47], [1.69, 3.59, 12.47], [1.69, 2.39, 14.16], [0.0, 1.2, 14.16], [0.0, 0.0, 15.85], [1.69, 3.59, 15.85], [1.69, 2.39, 17.54], [0.0, 1.2, 17.54], [0.0, 4.78, 19.23], [1.69, 3.59, 19.23], [1.69, 2.39, 20.92], [0.0, 1.2, 20.92], [0.0, 0.0, 22.61], [1.69, 3.59, 22.61], [1.69, 2.39, 24.3], [0.0, 1.2, 24.3], [0.0, 9.53, 25.96], [1.7, 3.59, 26.02], [1.68, 2.33, 27.65], [6.75, 1.18, 27.58], [6.56, 0.4, 29.48], [1.58, 2.81, 29.71], [1.69, 6.9, 7.78], [6.76, 5.9, 7.25], [6.76, 9.56, 9.08], [1.69, 8.39, 9.09], [1.69, 7.16, 10.8], [0.0, 5.97, 10.78], [0.0, 4.78, 12.47], [1.69, 8.37, 12.47], [1.69, 7.17, 14.16], [0.0, 5.98, 14.16], [0.0, 4.78, 15.85], [1.69, 8.37, 15.85], [1.69, 7.17, 17.54], [0.0, 5.98, 17.54], [0.0, 9.56, 19.23], [1.69, 8.37, 19.23], [1.69, 7.17, 20.92], [0.0, 5.98, 20.92], [0.0, 4.78, 22.61], [1.69, 8.37, 22.61], [1.69, 7.17, 24.3], [0.0, 5.98, 24.3], [0.0, 4.75, 25.95], [1.7, 8.37, 26.02], [1.68, 7.11, 27.66], [6.75, 5.97, 27.56], [6.53, 5.18, 29.43], [1.62, 7.56, 29.75], [5.07, 2.12, 7.78], [3.38, 1.12, 7.25], [3.38, 4.78, 9.08], [5.07, 3.61, 9.09], [5.07, 2.38, 10.8], [3.38, 1.19, 10.78], [3.38, 0.0, 12.47], [5.07, 3.59, 12.47], [5.07, 2.39, 14.16], [3.38, 1.2, 14.16], [3.38, 0.0, 15.85], [5.07, 3.59, 15.85], [5.07, 2.39, 17.54], [3.38, 1.2, 17.54], [3.38, 4.78, 19.23], [5.07, 3.59, 19.23], [5.07, 2.39, 20.92], [3.38, 1.2, 20.92], [3.38, 0.0, 22.61], [5.07, 3.59, 22.61], [5.07, 2.39, 24.3], [3.38, 1.2, 24.3], [3.38, 9.56, 26.0], [5.06, 3.6, 25.93], [5.1, 2.4, 27.54], [3.41, 1.19, 27.72], [3.16, 0.3, 29.59], [5.36, 3.48, 29.24], [5.07, 6.9, 7.78], [3.38, 5.9, 7.25], [3.38, 9.56, 9.08], [5.07, 8.39, 9.09], [5.07, 7.16, 10.8], [3.38, 5.97, 10.78], [3.38, 4.78, 12.47], [5.07, 8.37, 12.47], [5.07, 7.17, 14.16], [3.38, 5.98, 14.16], [3.38, 4.78, 15.85], [5.07, 8.37, 15.85], [5.07, 7.17, 17.54], [3.38, 5.98, 17.54], [3.38, 9.56, 19.23], [5.07, 8.37, 19.23], [5.07, 7.17, 20.92], [3.38, 5.98, 20.92], [3.38, 4.78, 22.61], [5.07, 8.37, 22.61], [5.07, 7.17, 24.3], [3.38, 5.98, 24.3], [3.38, 4.78, 26.01], [5.06, 8.38, 25.94], [5.08, 7.18, 27.55], [3.4, 5.97, 27.74], [3.14, 5.1, 29.64], [5.39, 8.25, 29.26], [5.98, 9.1, 43.12], [3.73, 1.13, 43.15], [1.46, 0.35, 41.98], [5.99, 1.92, 41.98], [3.72, 1.13, 40.54], [5.98, 9.1, 40.54], [5.98, 1.93, 39.16], [1.47, 0.34, 39.16], [5.98, 9.1, 37.78], [3.72, 1.14, 37.78], [1.47, 0.34, 36.41], [5.98, 1.93, 36.41], [3.72, 1.13, 35.02], [5.98, 9.1, 35.01], [5.97, 1.92, 33.68], [1.47, 0.34, 33.64], [5.95, 9.1, 32.3], [3.75, 1.15, 32.27], [1.51, 0.36, 30.82], [6.06, 1.93, 30.95], [1.47, 2.73, 43.12], [5.98, 4.32, 43.15], [3.71, 3.53, 41.98], [1.48, 5.11, 41.98], [5.98, 4.32, 40.54], [1.47, 2.73, 40.54], [1.47, 5.12, 39.16], [3.72, 3.52, 39.16], [1.47, 2.73, 37.78], [5.98, 4.32, 37.78], [3.72, 3.53, 36.41], [1.47, 5.12, 36.41], [5.97, 4.33, 35.03], [1.47, 2.73, 35.04], [1.48, 5.13, 33.64], [3.71, 3.53, 33.66], [1.45, 2.73, 32.4], [5.96, 4.31, 32.34], [3.7, 3.57, 30.94], [1.43, 5.11, 30.83], [3.72, 5.91, 43.12], [1.47, 7.51, 43.15], [5.96, 6.72, 41.98], [3.74, 8.29, 41.98], [1.47, 7.51, 40.54], [3.72, 5.91, 40.54], [3.72, 8.31, 39.16], [5.98, 6.71, 39.16], [3.72, 5.92, 37.78], [1.47, 7.51, 37.78], [5.98, 6.71, 36.41], [3.72, 8.31, 36.41], [1.47, 7.51, 35.05], [3.72, 5.92, 35.01], [3.72, 8.3, 33.65], [5.98, 6.71, 33.67], [3.77, 5.91, 32.26], [1.46, 7.5, 32.34], [6.0, 6.65, 30.94], [3.7, 8.37, 30.92]], "relaxed_positions_A": [[1.69, 2.12, 7.78], [6.76, 1.12, 7.25], [6.76, 4.78, 9.08], [1.69, 3.61, 9.09], [1.69, 2.38, 10.8], [0.0, 1.19, 10.78], [0.0, 0.0, 12.47], [1.69, 3.59, 12.47], [1.69, 2.39, 14.16], [0.0, 1.2, 14.16], [0.0, 0.0, 15.85], [1.69, 3.59, 15.85], [1.69, 2.39, 17.54], [0.0, 1.2, 17.54], [0.0, 4.78, 19.23], [1.69, 3.59, 19.23], [1.69, 2.39, 20.92], [0.0, 1.2, 20.92], [0.0, 0.0, 22.61], [1.69, 3.59, 22.61], [1.69, 2.39, 24.3], [0.0, 1.2, 24.3], [0.0, 9.53, 25.97], [1.7, 3.6, 26.03], [1.67, 2.34, 27.68], [6.75, 1.18, 27.61], [6.58, 0.4, 29.51], [1.58, 2.83, 29.74], [1.69, 6.9, 7.78], [6.76, 5.9, 7.25], [6.76, 9.56, 9.08], [1.69, 8.39, 9.09], [1.69, 7.16, 10.8], [0.0, 5.97, 10.78], [0.0, 4.78, 12.47], [1.69, 8.37, 12.47], [1.69, 7.17, 14.16], [0.0, 5.98, 14.16], [0.0, 4.78, 15.85], [1.69, 8.37, 15.85], [1.69, 7.17, 17.54], [0.0, 5.98, 17.54], [0.0, 9.56, 19.23], [1.69, 8.37, 19.23], [1.69, 7.17, 20.92], [0.0, 5.98, 20.92], [0.0, 4.78, 22.61], [1.69, 8.37, 22.61], [1.69, 7.17, 24.3], [0.0, 5.98, 24.3], [-0.0, 4.76, 25.96], [1.7, 8.37, 26.03], [1.69, 7.11, 27.68], [6.75, 5.98, 27.59], [6.5, 5.19, 29.45], [1.72, 7.54, 29.79], [5.07, 2.12, 7.78], [3.38, 1.12, 7.25], [3.38, 4.78, 9.08], [5.07, 3.61, 9.09], [5.07, 2.38, 10.8], [3.38, 1.19, 10.78], [3.38, 0.0, 12.47], [5.07, 3.59, 12.47], [5.07, 2.39, 14.16], [3.38, 1.2, 14.16], [3.38, 0.0, 15.85], [5.07, 3.59, 15.85], [5.07, 2.39, 17.54], [3.38, 1.2, 17.54], [3.38, 4.78, 19.23], [5.07, 3.59, 19.23], [5.07, 2.39, 20.92], [3.38, 1.2, 20.92], [3.38, 0.0, 22.61], [5.07, 3.59, 22.61], [5.07, 2.39, 24.3], [3.38, 1.2, 24.3], [3.38, 9.56, 26.0], [5.06, 3.6, 25.94], [5.08, 2.39, 27.56], [3.39, 1.19, 27.71], [3.15, 0.26, 29.57], [5.36, 3.47, 29.25], [5.07, 6.9, 7.78], [3.38, 5.9, 7.25], [3.38, 9.56, 9.08], [5.07, 8.39, 9.09], [5.07, 7.16, 10.8], [3.38, 5.97, 10.78], [3.38, 4.78, 12.47], [5.07, 8.37, 12.47], [5.07, 7.17, 14.16], [3.38, 5.98, 14.16], [3.38, 4.78, 15.85], [5.07, 8.37, 15.85], [5.07, 7.17, 17.54], [3.38, 5.98, 17.54], [3.38, 9.56, 19.23], [5.07, 8.37, 19.23], [5.07, 7.17, 20.92], [3.38, 5.98, 20.92], [3.38, 4.78, 22.61], [5.07, 8.37, 22.61], [5.07, 7.17, 24.3], [3.38, 5.98, 24.3], [3.38, 4.78, 26.01], [5.06, 8.38, 25.95], [5.09, 7.19, 27.58], [3.42, 5.97, 27.75], [3.18, 5.11, 29.69], [5.44, 8.25, 29.3], [5.99, 9.1, 43.13], [3.74, 1.13, 43.16], [1.47, 0.35, 42.0], [6.01, 1.92, 41.99], [3.74, 1.13, 40.56], [5.99, 9.1, 40.56], [5.99, 1.93, 39.18], [1.48, 0.34, 39.18], [5.99, 9.1, 37.8], [3.74, 1.14, 37.8], [1.49, 0.34, 36.42], [5.99, 1.93, 36.43], [3.73, 1.13, 35.02], [5.99, 9.1, 35.05], [5.99, 1.91, 33.7], [1.49, 0.33, 33.67], [5.97, 9.11, 32.33], [3.79, 1.15, 32.33], [1.54, 0.38, 30.81], [6.09, 1.95, 30.97], [1.48, 2.73, 43.13], [6.0, 4.32, 43.16], [3.72, 3.53, 42.0], [1.5, 5.11, 41.99], [5.99, 4.32, 40.56], [1.49, 2.73, 40.56], [1.48, 5.12, 39.18], [3.74, 3.53, 39.18], [1.49, 2.73, 37.8], [5.99, 4.32, 37.8], [3.74, 3.53, 36.42], [1.49, 5.12, 36.43], [6.0, 4.32, 35.04], [1.49, 2.73, 35.07], [1.49, 5.14, 33.68], [3.73, 3.54, 33.7], [1.47, 2.73, 32.43], [5.97, 4.31, 32.41], [3.71, 3.56, 30.96], [1.43, 5.12, 30.81], [3.74, 5.91, 43.13], [1.49, 7.51, 43.16], [5.98, 6.72, 42.0], [3.75, 8.29, 41.99], [1.48, 7.51, 40.56], [3.74, 5.92, 40.56], [3.74, 8.31, 39.18], [5.99, 6.71, 39.18], [3.74, 5.92, 37.8], [1.49, 7.51, 37.8], [5.99, 6.71, 36.42], [3.74, 8.31, 36.43], [1.49, 7.51, 35.05], [3.74, 5.92, 35.05], [3.74, 8.31, 33.67], [5.99, 6.72, 33.7], [3.79, 5.9, 32.28], [1.46, 7.52, 32.35], [5.95, 6.61, 30.97], [3.72, 8.4, 30.93]], "largest_force_eV_per_A": 0.028}, "notes_on_the_results": {"warnings": ["Alone, the slab of BAs has states deep in its gap, as a face that isn't fully reconstructed does. Its bare levels, the dipole and the work may therefore be far from a real surface's, and so may the line-up where the crystals hardly bond.", "The crystals have begun to react or mix, and the values include that. These atoms have lost at least half of their shortest bonds to their own crystal, and are bonded to the other: 2 As of BAs (from B to Ir) and 2 B of BAs (from As to Ir)."]}, "run_times": ["structure search with the learned potential PET-MAD and D3 (172 atoms): 360 s on 16 vCPUs (Intel Xeon).", "r²SCAN+rVV10 potentials and edges of a bulk crystal in our DFT code (2 atoms): 4 s on 16 vCPUs (AMD EPYC).", "HSE06 band edges of a bulk crystal in our DFT code (2 atoms): 8 s on 16 vCPUs (Intel Xeon).", "r²SCAN+rVV10 relaxation of a slab in our DFT code, 5 runs (60 to 172 atoms): 68 to 771 s each on 16 vCPUs (AMD EPYC).", "r²SCAN+rVV10 single point of a slab in our DFT code, 2 runs (172 atoms): 250 to 358 s each on 60 vCPUs (AMD EPYC, Intel Xeon).", "r²SCAN+rVV10 single point of a slab in our DFT code, 3 runs (60 to 112 atoms): 98 to 159 s each on 16 vCPUs (AMD EPYC, Intel Xeon)."]}